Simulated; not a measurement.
{"material": "amorphous Sb₁₂Si₇Se₇₀.₅S₁₀.₅", "family": "chalcogenide glasses", "design": {"Ge": 0, "As": 0, "Sb": 12, "Si": 7, "Ga": 0, "chalcogens": {"Se": 87, "S": 13}}, "nominal_atomic_percent": {"Sb": 12, "Si": 7, "Se": 70.47, "S": 10.53}, "method": "One small cell of this glass. Two learned potentials were used, both NEPs fitted to r²SCAN-D3. The second is the first, fitted further with 1,739 structures of Sb with S, Se or Te. The second quenched this cell from the melt, at the density of its own larger glasses. The first's quench, which is also among the runs, only gave the glass's own record its density. r²SCAN-D3 in the DFT code relaxed the atoms without spin, with the volume held, and HSE06 was run on the result. A gap lies between a cell's highest filled and lowest empty levels at Γ. The gap without tail states leaves about four orbitals per hundred atoms out of each band. The formation energy is from the elements' crystals, with no correction. The quench is many orders of magnitude faster than any real melt's, and the glass has no hydrogen or pores, so a deposited film may be denser or lighter. This composition may crystallise or unmix when it is really melted. The potentials' structures are approximate, which can leave the gaps a little too narrow, and the second's haven't been compared with measurements. No glass with Sb and without Ge was compared with measurements.", "check_against_measurements": "None of these values has been checked against measurements.", "atoms_in_the_cell": {"S": 9, "Sb": 10, "Se": 58, "Si": 5}, "shows_crystalline_order": false, "formation_energy_ev_per_atom": -0.09, "r2scan_gap_ev": null, "r2scan_gap_without_tail_states_ev": 1.726, "hse06_gap_ev": null, "hse06_gap_without_tail_states_ev": 2.33, "relaxation": {"converged": true, "largest_force_left_ev_per_angstrom": 0.028}, "structure_from_the_learned_potential": {"cubic_cell_side_angstrom": 13.695, "positions_angstrom": {"S": [[12.384, 4.066, 8.581], [5.316, 4.33, 0.625], [0.288, 9.065, 1.966], [11.372, 12.389, 4.333], [1.996, 4.583, 12.572], [11.973, 2.012, 2.867], [8.977, 7.419, 8.247], [8.398, 7.74, 4.677], [3.495, 1.832, 11.1]], "Sb": [[11.999, 8.887, 3.369], [1.534, 6.223, 6.944], [4.038, 5.897, 12.871], [13.139, 3.443, 1.21], [5.0, 5.358, 2.875], [11.831, 3.375, 6.276], [13.057, 13.488, 2.798], [6.684, 7.859, 7.432], [2.781, 2.427, 13.466], [9.238, 5.655, 13.419]], "Se": [[8.538, 5.619, 2.224], [9.254, 3.442, 6.744], [8.337, 10.764, 10.907], [1.529, 10.607, 2.92], [4.153, 1.739, 3.175], [11.535, 12.313, 0.974], [1.598, 8.551, 5.762], [5.473, 13.479, 2.926], [8.648, 9.878, 5.234], [2.967, 12.526, 0.311], [7.256, 7.231, 12.803], [9.057, 0.536, 11.073], [1.438, 8.54, 12.271], [4.922, 10.151, 5.029], [11.966, 9.952, 7.089], [2.452, 5.936, 2.422], [8.742, 0.836, 4.131], [5.288, 4.722, 10.879], [10.385, 9.8, 11.466], [12.368, 6.312, 3.678], [2.515, 13.609, 10.71], [11.358, 13.622, 7.645], [5.567, 1.696, 6.526], [0.333, 1.517, 13.409], [1.545, 10.231, 9.122], [3.616, 2.144, 7.785], [6.892, 10.967, 4.063], [7.487, 0.655, 2.153], [6.933, 1.053, 8.318], [2.52, 6.621, 9.314], [3.364, 10.539, 1.424], [8.368, 3.106, 4.605], [8.097, 12.524, 12.42], [12.621, 6.006, 11.376], [0.85, 12.172, 6.144], [8.63, 5.73, 9.635], [3.904, 12.1, 11.876], [13.342, 7.276, 13.17], [4.015, 6.12, 5.897], [8.156, 3.251, 13.24], [7.89, 12.766, 7.485], [5.784, 5.394, 7.27], [12.427, 2.391, 10.015], [6.19, 11.3, 8.201], [12.608, 7.565, 9.593], [13.308, 0.583, 8.819], [8.66, 9.475, 1.483], [11.932, 5.984, 5.963], [10.758, 8.495, 1.071], [13.082, 11.703, 13.03], [10.005, 1.906, 12.701], [5.741, 8.252, 9.83], [11.888, 11.531, 11.036], [4.445, 11.732, 6.696], [5.488, 7.848, 2.312], [1.965, 2.431, 6.135], [2.475, 0.791, 4.548], [1.574, 3.789, 2.764]], "Si": [[0.559, 10.085, 7.063], [7.736, 7.698, 2.624], [6.734, 6.447, 10.727], [1.051, 8.194, 10.029], [12.281, 12.084, 6.211]]}}, "structure_relaxed_by_dft": {"cubic_cell_side_angstrom": 13.695, "positions_angstrom": {"S": [[13.146, 3.842, 7.946], [5.23, 4.306, 0.919], [0.195, 9.435, 1.44], [11.49, 12.083, 3.924], [1.832, 4.434, 12.935], [12.335, 1.706, 2.996], [8.947, 7.206, 8.897], [8.71, 7.84, 5.054], [2.458, 1.687, 10.73]], "Sb": [[12.14, 8.719, 3.053], [1.919, 6.088, 6.445], [3.812, 5.862, 13.384], [13.384, 3.29, 1.407], [5.151, 5.24, 3.244], [11.689, 3.62, 5.946], [13.17, 13.173, 2.301], [6.87, 8.069, 7.851], [2.746, 2.185, 13.133], [8.965, 5.626, 13.638]], "Se": [[8.669, 5.581, 2.566], [9.522, 3.533, 7.367], [7.781, 11.213, 11.254], [2.206, 9.743, 2.474], [4.686, 1.541, 2.63], [11.313, 12.654, 0.571], [1.486, 8.493, 5.453], [6.454, 0.104, 2.053], [8.775, 10.052, 5.476], [3.996, 12.252, 0.249], [7.088, 7.347, 13.104], [9.294, 1.17, 10.897], [1.371, 8.102, 11.943], [5.064, 10.451, 5.161], [11.964, 10.004, 6.891], [2.543, 5.821, 2.905], [8.171, 0.724, 5.225], [4.838, 4.924, 11.169], [9.855, 9.963, 10.695], [12.645, 6.158, 3.334], [2.101, 13.209, 10.884], [11.458, 0.095, 6.976], [4.73, 2.654, 7.754], [0.363, 1.247, 13.614], [1.493, 10.069, 8.951], [2.9, 1.107, 7.67], [7.112, 11.012, 4.156], [8.497, 0.925, 2.917], [6.141, 1.832, 9.383], [2.276, 6.316, 9.011], [3.728, 9.941, 0.765], [7.917, 3.029, 5.758], [8.439, 13.061, 12.367], [12.478, 5.844, 10.901], [0.96, 12.014, 5.91], [8.092, 5.44, 9.927], [4.148, 12.3, 11.607], [13.04, 7.127, 12.755], [4.461, 6.692, 5.906], [7.861, 3.294, 13.476], [7.333, 0.057, 8.368], [5.986, 5.675, 7.41], [12.397, 2.4, 9.452], [5.828, 11.96, 8.48], [12.359, 7.632, 9.352], [13.124, 0.343, 8.701], [8.748, 9.49, 1.827], [12.211, 6.187, 5.678], [10.702, 8.58, 0.862], [12.624, 11.364, 12.749], [9.943, 2.312, 12.796], [5.681, 8.46, 10.134], [11.46, 11.624, 10.745], [4.538, 12.293, 6.511], [5.69, 7.768, 2.789], [2.256, 1.683, 5.527], [3.106, 0.221, 3.847], [1.786, 3.576, 3.002]], "Si": [[0.56, 9.982, 6.882], [7.962, 7.684, 3.026], [6.425, 6.534, 11.095], [0.911, 7.977, 9.677], [12.367, 12.03, 5.829]]}}, "notes_on_the_results": {"why_null": "Values of r2scan_gap_ev and hse06_gap_ev that aren't known to be sound are left out."}, "run_times": ["the first learned potential's quench at 0.5 K/ps in LAMMPS, 4 melts to a run, 4 runs (399 to 400 atoms): 6,161 to 6,963 s each on 4 vCPUs (AMD EPYC).", "the second learned potential's quench at 0.5 K/ps in LAMMPS, 16 melts to a run: 4,741 s on 16 vCPUs (AMD EPYC).", "the second learned potential's quench of small cells in LAMMPS, 6 cells to a run: 138 s on 8 vCPUs (Intel Xeon).", "r²SCAN-D3 relaxation of the atoms in the DFT code, 6 cells to a run: 1,174 s on 16 vCPUs (Intel Xeon).", "HSE06 single point, 6 cells to a run: 482 s on 16 vCPUs (Intel Xeon).", "r²SCAN-D3 single point, 6 cells to a run: 66 s on 16 vCPUs (Intel Xeon)."]}